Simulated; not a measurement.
{"formula": "Ce2AgS4", "space_group": "Fdd2", "property": "Bader charges", "method": {"name": "r²SCAN, with Bader's analysis of the density", "program": "our DFT code", "known_error": "In our tests on over 100 crystals, our DFT code's and VASP's mean charges of an element differed by 0.01 e in the median, and by about 0.3 e at most, in perchlorates, where our DFT code's match a calculation with all the electrons."}, "notes": ["Sites are numbered by element in the order of the structure's list, and are given only where an element's atoms differ by 0.05 e or more.", "A Bader charge is not an oxidation state: in a salt it's usually smaller, and in an alloy it also counts how the atoms share the space.", "Our own script averages the atoms' charges, and gives any maximum of the density on a bond between two like atoms of a non-metal or metalloid to those atoms.", "Electrons between the atoms, as in an electride, count as an atom's unless the density has a maximum there.", "The remaining notes are on the crystal's structure and ground state.", "r²SCAN leaves the 4f electron of trivalent Ce at the Fermi level, which can make an insulator a metal. A partly filled 4f shell has several states in r²SCAN, and a calculation can end in one that is up to 0.1 eV per atom above the lowest.", "r²SCAN can give a metal moments that are too large, or that the real one lacks, and can choose the wrong order."], "caution": "The crystal's structure or ground state is in some doubt; see the notes after the results.", "values": {"mean_charges_e": {"Ag": 0.35, "Ce": 1.96, "S": -1.07}, "charges_of_unlike_sites_e": {"S1": -1.14, "S2": -1.0}, "mean_basin_volumes_Å3": {"Ag": 19.4, "Ce": 19.1, "S": 26.6}}, "structure": {"cell": {"a": 11.232, "b": 13.648, "c": 8.553}, "sites": [["Ag", "8a", 0, 0, 0], ["Ce", "16b", 0.0517, 0.2301, 0.8645], ["S", "16b", 0.0228, 0.1256, 0.5829], ["S", "16b", 0.0886, 0.1413, 0.1637]], "relaxed_in": "r²SCAN", "starting_structure": "a guess, made by putting other elements into another crystal's structure, and relaxing or resizing it with learned potentials"}, "ground_state": {"method": "r²SCAN", "program": "our DFT code", "energy_above_hull_meV_per_atom": 1, "magnetic_order": "ferromagnetic", "kind_of_order_is_decided_in_this_method": false}, "notes_on_the_results": {"notes": ["The remaining notes are on the crystal's structure and ground state.", "The magnetic order is undecided, since the lowest states are too close to rank with confidence."]}, "run_times": {"this_property": ["Our DFT code, r²SCAN single point with Bader charges (14 atoms, 288 k-points, spin-polarised): 6.2 min on 16 vCPUs (AMD EPYC)."]}}